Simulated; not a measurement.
{"material": "C2/m CuAl(11-2) on I-42d ZnCN₂(110)", "family": "metals on semiconductors and insulators", "design": {"substrate": "ZnCN2", "film": "CuAl", "fit": 1}, "method": "One abrupt interface between two stoichiometric slabs in vacuum, at 0 K, with the film strained to the substrate. Indices are on the axes of each space group's standard setting. Each crystal was relaxed beforehand in r²SCAN+rVV10 in VASP. The learned potential PET-MAD ranked its faces and endings, and with D3 chose the arrangement, and but for magnetic metals and some other magnets set the film's thinning and inner displacements and each slab's far face, which DFT holds as they are. r²SCAN+rVV10 in our DFT code (PAW, 480 eV, dipole correction) relaxed up to 6 Å on each side of the interface, and the same atoms of each slab alone, for up to three pairs of endings. The values are those of the pair with the highest work of separation less the cost of its two cuts, which is the potential's less what the bare slabs gain in DFT. Band edges are those of the unstrained bulk crystals in HSE06, plus any spin–orbit shift from r²SCAN in VASP, lined up by the atoms' potentials in each slab's middle, and followed to the interface along any field there.", "check_against_measurements": {"summary": "The barriers were compared with published measurements on 249 pairs, whatever face was measured and with a pair's two barriers related by its measured gap, and were 0.45 eV off for electrons and 0.53 for holes (root mean square), with the largest misses on wide gaps. Their differences between two substrates under one metal beat predicting none, though for electrons only narrowly without the gaps of over 5 eV, but those between two metals on one substrate didn't: they were 0.44 eV off against 0.38, though 70% of those measured at 0.2 eV or more had the right sign. The works were compared with those of 62 pairs, mostly from liquid drops on ceramics or glass and then raised by 28% (the median by which the solid metals' calculated surface energies exceed their liquids' measured surface tensions), and were 0.76 J/m² too high on average, most of all on nitrides, SiC and diamond, and their differences were worse than predicting none (1.04 against 0.54 J/m²). The dipole is unchecked. Where two metals' barriers were calculated to differ by 0.65 eV or more, the measured difference was typically a third of that, so a ranking of metals is the calculation's, and may not hold in real contacts. The 25 electron barriers that were calculated at 0.6 eV or less, with 1.5 eV or more for holes, were 0.5 eV too low on average. About a fifth of the library was added after this comparison: most of its magnets, ordered alloys and semimetals, every crystal of over 24 atoms, and those with Pr, Nd or a noble gas. Eleven electron barriers with those metals, seven of them Cr's, were then 0.77 eV off, or 0.43 without Cr on BN, which was 2.2 eV too low. Three more were stopped unfinished.", "properties": {"electron barrier": {"bar": "missed, with an error in a change of substrate of 0.63 eV, against a bar of 0.40 and 1.31 for predicting no change", "least_change_taken_as_resolved": "0.65 eV"}, "hole barrier": {"bar": "missed, with an error in a change of substrate of 0.80 eV, against a bar of 0.40 and 1.71 for predicting no change", "least_change_taken_as_resolved": "0.8 eV"}}, "failed": {"a barrier's change between two metals on one substrate": "an error of 0.44 eV, against a bar of 0.40 and 0.38 for predicting no change", "work of separation": "an error in a change of 1.04 J/m², against a bar of 0.45 and 0.54 for predicting no change"}}, "known_limit": "Against measurements of liquid metals on crystals with a gap, this method's works of separation did worse than predicting no change. They are those of ideal, clean faces, and can be many times the measured ones, above all on diamond, SiC and nitrides. Our DFT code often warns that a k-mesh, which is shifted off Γ, lacks the crystal's symmetry. For 107 bulk crystals with that warning, the HSE06 gaps were within 0.1 eV of VASP's. Its effect on the slabs is untested.", "warnings": ["Nothing tests how far the two crystals would react in time, or whether this interface could be grown. Other faces, endings or oxygen contents can give very different values."], "substrate": {"formula": "ZnCN2", "space_group": "I-42d", "lattice_lengths_A": [8.693, 8.693, 5.449], "face": "(110)", "cells_in_the_ending": 1, "outer_planes_before_relaxing": "N, ZnC at 0.5 Å, N₂ at 0.8 Å, ZnC at 1.1 Å", "on_the_relaxed_bare_face": "each element's outermost atom lies at a depth of 0.0 Å for N, 0.3 Å for C and 0.9 Å for Zn", "hse06_gap_eV": 4.92, "r2scan_rvv10_gap_without_spin_orbit_coupling_eV": 3.79, "spin_orbit_coupling_included": true, "bare_ionisation_energy_eV": 7.4, "bare_electron_affinity_eV": 2.48}, "film": {"formula": "CuAl", "space_group": "C2/m", "lattice_lengths_A": [11.932, 4.062, 6.834], "face": "(11-2)", "cells_in_the_ending": 1, "outer_planes_before_relaxing": "CuAl, CuAl₂ at 0.6 Å, CuAl at 0.9 Å, CuAl at 1.4 Å", "on_the_relaxed_bare_face": "each element's outermost atom lies at a depth of 0.0 Å for Cu and 0.2 Å for Al", "note": "The lattice lengths are the unstrained crystal's, and the bare levels the strained film's.", "bare_work_function_eV": 4.42}, "fit": "2 cells of CuAl(11-2) on 3 of ZnCN₂(110), with [111] along [1-13], in 100.5 Å² and 244 atoms; the film is strained by −2.5% and −4.2% in the plane and +2.6% along its normal", "values": {"electron_barrier_eV": 1.95, "hole_barrier_eV": 2.97, "work_of_separation_J_per_m2": 1.06, "shortest_distance_across_A": 1.96, "interface_dipole_eV": -0.01}, "standard_errors": {}, "definitions": {"electron_barrier_eV": "The substrate's conduction edge less the Fermi level.", "hole_barrier_eV": "The Fermi level less the substrate's valence edge.", "work_of_separation_J_per_m2": "The energy to part the interface into two relaxed slabs, with the film still strained.", "shortest_distance_across_A": "The shortest distance between an atom of the substrate and one of the film.", "interface_dipole_eV": "How far joining raises the film's levels against the substrate's, from where a common vacuum level puts them."}, "search": ["the learned potential PET-MAD, with D3's dispersion, relaxed 96 placings of 3 pairs of endings, and has a work of separation of 1.14 J/m² for this one", "ZnCN₂ ends, before relaxing and in one cell of its face, in N, ZnC at 0.5 Å, N₂ at 0.8 Å, ZnC at 1.1 Å", "CuAl ends, before relaxing and in one cell of its face, in CuAl, CuAl₂ at 0.6 Å, CuAl at 0.9 Å, CuAl at 1.4 Å"], "other_endings": ["in the same DFT with CuAl ending in Cu, CuAl at 0.6 Å, CuAl₂ at 1.1 Å, CuAl at 1.5 Å, which ranks 0.06 J/m² behind: electron barrier 2.06 eV, hole barrier 2.86 eV, dipole −0.19 eV and work of separation 1.00 J/m², with a bare work function of 4.35 eV for CuAl and Al–N nearest across (its joined cell's furthest atom, of Al, moved 0.83 Å)", "in the same DFT with CuAl ending in Cu, Cu at 0.6 Å, CuAl at 1.1 Å, CuAl₂ at 1.7 Å, which ranks 0.20 J/m² behind: electron barrier 2.27 eV, hole barrier 2.65 eV, dipole −0.52 eV and work of separation 1.02 J/m², with a bare work function of 4.23 eV for CuAl and Al–N nearest across (its joined cell's furthest atom, of N, moved 0.76 Å)"], "bonding": "shortest distance across 1.96 Å (Al–N, the film's atom first); contacts within 1.17 times their covalent radii and 0.7 Å of both atoms' shortest: Al–N 5.0 per nm² at 1.96–2.11 Å, Cu–N 1.0 per nm² at 2.14 Å, Cu–Zn 5.0 per nm² at 2.42–2.74 Å, Al–Zn 3.0 per nm² at 2.60–2.73 Å", "structure": {"cell_A": [[8.174, 6.147, 0.0], [-8.174, 6.147, 0.0], [0.0, 0.0, 44.8]], "symbols": "N C Zn N N Zn C N N C Zn N N Zn C N N C Zn N N Zn C N N C Zn N N Zn C N N C Zn N N Zn C N N C Zn N N Zn C N N C Zn N N Zn C N N C Zn N N Zn C N N C Zn N N Zn C N N C Zn N N Zn C N N C Zn N N Zn C N N C Zn N N Zn C N N C Zn N N Zn C N N C Zn N N Zn C N N C Zn N N Zn C N N C Zn N N Zn C N N C Zn N N Zn C N N C Zn N N Zn C N Cu Cu Al Al Cu Al Cu Al Al Cu Cu Cu Al Al Cu Al Cu Al Al Cu Cu Cu Al Al Cu Al Cu Al Al Cu Cu Cu Al Al Cu Al Cu Al Al Cu Cu Cu Al Al Cu Al Cu Al Al Cu Cu Cu Al Al Cu Al Cu Al Al Cu Cu Cu Al Al Cu Al Cu Al Al Cu Cu Cu Al Al Cu Al Cu Al Al Cu Cu Cu Al Al Cu Al Cu Al Al Cu Cu Cu Al Al Cu Al Cu Al Al Cu", "substrate_atoms": 144, "positions_from_the_learned_potential_A": [[0.98, 7.58, 7.2], [2.07, 7.97, 7.43], [-4.85, 4.11, 8.02], [3.23, 8.4, 7.64], [-6.38, 5.27, 7.96], [-0.68, 7.3, 8.08], [0.67, 11.08, 8.31], [-0.44, 10.82, 8.75], [-0.48, 7.56, 10.13], [0.64, 7.28, 10.53], [-3.4, 4.97, 10.73], [1.76, 6.94, 10.88], [-5.02, 3.85, 10.98], [3.39, 7.99, 11.22], [2.05, 10.37, 11.34], [0.94, 10.69, 11.74], [-1.8, 7.76, 13.21], [-0.68, 8.1, 13.59], [0.68, 10.48, 13.73], [0.43, 8.48, 13.93], [-3.65, 5.41, 14.08], [2.04, 7.4, 14.29], [-4.77, 5.02, 14.42], [-5.88, 4.69, 14.8], [2.29, 7.61, 16.28], [-2.04, 7.27, 16.67], [-6.13, 4.89, 16.8], [-0.93, 6.89, 17.0], [0.43, 9.96, 17.16], [0.68, 7.96, 17.36], [-0.68, 10.35, 17.49], [-4.52, 4.53, 17.88], [0.92, 7.8, 19.38], [2.05, 8.08, 19.75], [-4.8, 4.28, 19.83], [3.18, 8.43, 20.07], [-6.4, 5.36, 20.26], [-0.66, 7.42, 20.48], [0.66, 11.08, 20.53], [-0.45, 10.68, 20.87], [-0.32, 7.56, 22.55], [0.77, 7.34, 23.01], [-3.33, 4.92, 22.73], [1.88, 7.03, 23.51], [-4.95, 3.83, 23.01], [3.93, 8.11, 23.75], [2.12, 10.29, 23.37], [0.99, 10.55, 23.8], [-4.47, 7.58, 7.2], [-3.38, 7.97, 7.43], [-2.12, 10.26, 8.02], [-2.22, 8.4, 7.64], [4.52, 5.27, 7.96], [-6.13, 7.3, 8.08], [3.39, 4.94, 8.31], [2.29, 4.68, 8.75], [-5.93, 7.56, 10.13], [-4.81, 7.28, 10.53], [-0.68, 11.12, 10.73], [-3.69, 6.94, 10.88], [-2.3, 9.99, 10.98], [-2.06, 7.99, 11.22], [4.77, 4.22, 11.34], [3.67, 4.55, 11.74], [0.93, 1.61, 13.21], [2.04, 1.95, 13.59], [3.41, 4.33, 13.73], [-5.02, 8.48, 13.93], [-0.93, 11.55, 14.08], [-3.41, 7.4, 14.29], [6.13, 5.02, 14.42], [5.02, 4.69, 14.8], [-3.16, 7.61, 16.28], [0.68, 1.13, 16.67], [4.77, 4.89, 16.8], [-6.38, 6.89, 17.0], [3.16, 3.81, 17.16], [-4.77, 7.96, 17.36], [2.04, 4.2, 17.49], [-1.8, 10.68, 17.88], [-4.56, 7.77, 19.41], [-3.44, 8.05, 19.8], [-2.08, 10.39, 19.81], [-2.32, 8.42, 20.14], [4.53, 5.38, 20.23], [-6.14, 7.36, 20.55], [3.39, 5.09, 20.52], [2.24, 4.87, 20.88], [-5.81, 7.46, 22.61], [-4.64, 7.21, 22.89], [-0.69, 10.89, 22.8], [-3.48, 6.88, 23.1], [-2.13, 9.96, 23.79], [-1.84, 7.63, 24.03], [4.82, 4.05, 23.62], [3.64, 4.22, 23.59], [-1.75, 1.43, 7.2], [-0.65, 1.83, 7.43], [0.6, 4.11, 8.02], [0.51, 2.26, 7.64], [-0.93, 5.27, 7.96], [4.77, 7.3, 8.08], [-2.05, 4.94, 8.31], [-3.16, 4.68, 8.75], [4.97, 7.56, 10.13], [6.09, 7.28, 10.53], [2.04, 4.97, 10.73], [-0.97, 0.79, 10.88], [0.43, 3.85, 10.98], [0.66, 1.84, 11.22], [-0.68, 4.22, 11.34], [-1.78, 4.55, 11.74], [3.65, 7.76, 13.21], [4.77, 8.1, 13.59], [-2.04, 4.33, 13.73], [-2.29, 2.33, 13.93], [1.8, 5.41, 14.08], [-0.68, 1.26, 14.29], [0.68, 5.02, 14.42], [-0.43, 4.69, 14.8], [-0.43, 1.46, 16.28], [3.41, 7.27, 16.67], [-0.68, 4.89, 16.8], [4.52, 6.89, 17.0], [-2.29, 3.81, 17.16], [-2.04, 1.82, 17.36], [-3.41, 4.2, 17.49], [0.93, 4.53, 17.88], [-1.74, 1.6, 19.36], [-0.65, 1.94, 19.79], [0.68, 4.3, 19.82], [0.45, 2.33, 20.18], [-0.87, 5.43, 20.27], [4.81, 7.39, 20.4], [-2.01, 5.04, 20.48], [-3.14, 4.69, 20.79], [5.18, 7.56, 22.39], [6.3, 7.19, 22.72], [2.08, 5.07, 22.79], [-0.76, 0.61, 22.98], [0.55, 4.34, 23.8], [0.83, 1.28, 23.92], [-0.67, 4.26, 23.74], [-1.88, 4.12, 23.86], [-5.61, 5.11, 37.6], [3.81, 7.11, 37.12], [-2.03, 6.51, 36.86], [1.39, 7.12, 36.94], [-0.63, 8.45, 36.6], [-3.03, 9.02, 36.77], [2.75, 9.2, 36.34], [0.7, 10.5, 36.31], [-4.07, 5.17, 35.72], [-1.64, 10.54, 35.68], [-0.23, 6.35, 35.2], [1.05, 8.35, 34.67], [3.51, 7.62, 34.61], [-1.38, 8.33, 34.24], [-3.38, 3.56, 34.05], [2.37, 10.12, 33.95], [-0.02, 10.49, 33.73], [-2.04, 5.72, 33.62], [1.31, 6.47, 33.21], [3.72, 5.69, 33.14], [-3.09, 7.67, 32.6], [-1.77, 9.64, 32.08], [0.66, 8.88, 32.05], [-4.17, 3.49, 31.65], [-6.19, 4.85, 31.5], [-0.41, 11.39, 31.34], [-2.81, 5.63, 31.18], [3.34, 6.99, 31.03], [-1.51, 7.76, 30.64], [0.92, 6.99, 30.61], [2.25, 8.96, 30.07], [-4.55, 4.81, 29.52], [-2.13, 10.17, 29.47], [1.21, 10.9, 29.06], [-0.81, 6.13, 28.97], [-3.22, 6.55, 28.74], [2.55, 6.9, 28.66], [0.56, 8.28, 28.44], [3.86, 8.99, 28.15], [-1.86, 8.28, 28.08], [-0.57, 10.27, 27.45], [0.83, 6.1, 27.02], [-4.76, 5.34, 26.81], [-1.63, 6.06, 26.53], [4.57, 7.43, 26.22], [1.99, 7.44, 25.46], [-0.35, 8.07, 26.09], [-2.19, 9.67, 25.8], [1.06, 10.11, 25.67], [3.39, 9.4, 25.79], [2.57, 5.11, 37.6], [-4.36, 7.11, 37.12], [6.15, 6.51, 36.86], [-6.78, 7.12, 36.94], [-0.63, 2.31, 36.6], [-3.03, 2.87, 36.77], [2.75, 3.05, 36.34], [0.7, 4.35, 36.31], [4.1, 5.17, 35.72], [-1.64, 4.39, 35.68], [-0.23, 0.2, 35.2], [1.05, 2.2, 34.67], [-4.66, 7.62, 34.61], [-1.38, 2.19, 34.24], [-3.38, 9.7, 34.05], [2.37, 3.97, 33.95], [-0.02, 4.35, 33.73], [6.13, 5.72, 33.62], [-6.86, 6.47, 33.21], [-4.45, 5.69, 33.14], [5.08, 7.67, 32.6], [-1.77, 3.5, 32.08], [0.66, 2.74, 32.05], [4.01, 3.49, 31.65], [1.98, 4.85, 31.5], [-0.41, 5.24, 31.34], [5.36, 5.63, 31.18], [-4.84, 6.99, 31.03], [-1.52, 1.61, 30.63], [0.92, 0.84, 30.59], [2.27, 2.81, 30.07], [3.62, 4.78, 29.52], [-2.12, 4.02, 29.44], [1.2, 4.74, 29.05], [7.35, 6.13, 28.98], [4.95, 6.53, 28.74], [-5.62, 6.92, 28.6], [0.54, 2.14, 28.46], [-4.31, 9.05, 28.03], [-1.87, 2.11, 27.97], [-0.59, 4.1, 27.39], [-7.34, 6.04, 27.01], [3.32, 5.4, 26.87], [6.55, 6.1, 26.51], [-3.49, 7.51, 26.25], [-5.96, 7.7, 26.11], [-0.22, 1.95, 26.09], [-2.35, 3.49, 25.74], [1.13, 4.04, 25.67], [3.5, 3.43, 25.62]], "relaxed_positions_A": [[0.98, 7.58, 7.2], [2.07, 7.97, 7.43], [-4.85, 4.11, 8.02], [3.23, 8.4, 7.64], [-6.38, 5.27, 7.96], [-0.68, 7.3, 8.08], [0.67, 11.08, 8.31], [-0.44, 10.82, 8.75], [-0.48, 7.56, 10.13], [0.64, 7.28, 10.53], [-3.4, 4.97, 10.73], [1.76, 6.94, 10.88], [-5.02, 3.85, 10.98], [3.39, 7.99, 11.22], [2.05, 10.37, 11.34], [0.94, 10.69, 11.74], [-1.8, 7.76, 13.21], [-0.68, 8.1, 13.59], [0.68, 10.48, 13.73], [0.43, 8.48, 13.93], [-3.65, 5.41, 14.08], [2.04, 7.4, 14.29], [-4.77, 5.02, 14.42], [-5.88, 4.69, 14.8], [2.29, 7.61, 16.28], [-2.04, 7.27, 16.67], [-6.13, 4.89, 16.8], [-0.93, 6.89, 17.0], [0.43, 9.96, 17.16], [0.68, 7.96, 17.36], [-0.68, 10.35, 17.49], [-4.52, 4.53, 17.88], [0.92, 7.8, 19.37], [2.06, 8.1, 19.74], [-4.79, 4.32, 19.85], [3.18, 8.46, 20.05], [-6.4, 5.41, 20.23], [-0.65, 7.45, 20.52], [0.67, 11.12, 20.52], [-0.44, 10.73, 20.88], [-0.3, 7.56, 22.52], [0.8, 7.31, 22.98], [-3.32, 4.94, 22.78], [1.88, 6.99, 23.5], [-4.92, 3.81, 22.98], [4.02, 8.15, 23.81], [2.15, 10.29, 23.33], [1.04, 10.54, 23.82], [-4.47, 7.58, 7.2], [-3.38, 7.97, 7.43], [-2.12, 10.26, 8.02], [-2.22, 8.4, 7.64], [4.52, 5.27, 7.96], [-6.13, 7.3, 8.08], [3.39, 4.94, 8.31], [2.29, 4.68, 8.75], [-5.93, 7.56, 10.13], [-4.81, 7.28, 10.53], [-0.68, 11.12, 10.73], [-3.69, 6.94, 10.88], [-2.3, 9.99, 10.98], [-2.06, 7.99, 11.22], [4.77, 4.22, 11.34], [3.67, 4.55, 11.74], [0.93, 1.61, 13.21], [2.04, 1.95, 13.59], [3.41, 4.33, 13.73], [-5.02, 8.48, 13.93], [-0.93, 11.55, 14.08], [-3.41, 7.4, 14.29], [6.13, 5.02, 14.42], [5.02, 4.69, 14.8], [-3.16, 7.61, 16.28], [0.68, 1.13, 16.67], [4.77, 4.89, 16.8], [-6.38, 6.89, 17.0], [3.16, 3.81, 17.16], [-4.77, 7.96, 17.36], [2.04, 4.2, 17.49], [-1.8, 10.68, 17.88], [-4.54, 7.77, 19.39], [-3.42, 8.08, 19.78], [-2.08, 10.44, 19.84], [-2.31, 8.46, 20.12], [4.52, 5.41, 20.21], [-6.13, 7.4, 20.55], [3.39, 5.11, 20.53], [2.24, 4.89, 20.91], [-5.78, 7.5, 22.55], [-4.6, 7.24, 22.82], [-0.62, 10.94, 22.85], [-3.44, 6.91, 23.05], [-2.09, 10.0, 23.72], [-1.83, 7.7, 24.03], [4.86, 4.09, 23.56], [3.67, 4.19, 23.62], [-1.75, 1.43, 7.2], [-0.65, 1.83, 7.43], [0.6, 4.11, 8.02], [0.51, 2.26, 7.64], [-0.93, 5.27, 7.96], [4.77, 7.3, 8.08], [-2.05, 4.94, 8.31], [-3.16, 4.68, 8.75], [4.97, 7.56, 10.13], [6.09, 7.28, 10.53], [2.04, 4.97, 10.73], [-0.97, 0.79, 10.88], [0.43, 3.85, 10.98], [0.66, 1.84, 11.22], [-0.68, 4.22, 11.34], [-1.78, 4.55, 11.74], [3.65, 7.76, 13.21], [4.77, 8.1, 13.59], [-2.04, 4.33, 13.73], [-2.29, 2.33, 13.93], [1.8, 5.41, 14.08], [-0.68, 1.26, 14.29], [0.68, 5.02, 14.42], [-0.43, 4.69, 14.8], [-0.43, 1.46, 16.28], [3.41, 7.27, 16.67], [-0.68, 4.89, 16.8], [4.52, 6.89, 17.0], [-2.29, 3.81, 17.16], [-2.04, 1.82, 17.36], [-3.41, 4.2, 17.49], [0.93, 4.53, 17.88], [-1.73, 1.61, 19.35], [-0.63, 1.97, 19.76], [0.68, 4.35, 19.85], [0.46, 2.37, 20.14], [-0.88, 5.47, 20.23], [4.81, 7.43, 20.42], [-2.01, 5.07, 20.47], [-3.13, 4.71, 20.8], [5.22, 7.57, 22.38], [6.36, 7.22, 22.68], [2.13, 5.06, 22.87], [-0.69, 0.69, 22.94], [0.6, 4.2, 23.79], [0.88, 1.45, 23.91], [-0.63, 4.25, 23.7], [-1.84, 4.17, 23.83], [-5.66, 5.09, 37.68], [3.75, 7.09, 37.2], [-2.09, 6.49, 36.94], [1.34, 7.1, 37.02], [-0.69, 8.43, 36.68], [-3.09, 9.0, 36.85], [2.69, 9.18, 36.42], [0.64, 10.48, 36.39], [-4.13, 5.15, 35.8], [-1.7, 10.52, 35.76], [-0.28, 6.33, 35.28], [0.99, 8.33, 34.75], [3.45, 7.6, 34.69], [-1.44, 8.31, 34.32], [-3.44, 3.54, 34.13], [2.32, 10.09, 34.03], [-0.07, 10.47, 33.81], [-2.1, 5.7, 33.71], [1.25, 6.45, 33.29], [3.67, 5.67, 33.22], [-3.15, 7.65, 32.68], [-1.82, 9.62, 32.16], [0.61, 8.86, 32.13], [-4.23, 3.47, 31.73], [-6.25, 4.83, 31.58], [-0.47, 11.37, 31.42], [-2.87, 5.61, 31.26], [3.28, 6.97, 31.11], [-1.54, 7.74, 30.69], [0.86, 6.97, 30.68], [2.22, 8.94, 30.12], [-4.58, 4.77, 29.56], [-2.17, 10.17, 29.5], [1.18, 10.89, 29.12], [-0.84, 6.09, 29.01], [-3.26, 6.55, 28.82], [2.5, 6.88, 28.74], [0.53, 8.23, 28.45], [3.83, 8.96, 28.17], [-1.88, 8.25, 28.13], [-0.56, 10.21, 27.49], [0.8, 6.07, 27.04], [-4.73, 5.34, 26.83], [-1.67, 5.99, 26.6], [4.57, 7.37, 26.21], [1.99, 7.43, 25.48], [-0.39, 8.03, 26.08], [-2.18, 9.67, 25.8], [1.1, 10.06, 25.71], [3.44, 9.38, 25.82], [2.51, 5.09, 37.68], [-4.42, 7.09, 37.2], [6.09, 6.49, 36.94], [-6.84, 7.1, 37.02], [-0.69, 2.29, 36.68], [-3.09, 2.85, 36.85], [2.69, 3.03, 36.42], [0.64, 4.33, 36.39], [4.04, 5.15, 35.8], [-1.7, 4.37, 35.76], [-0.28, 0.18, 35.28], [0.99, 2.18, 34.75], [-4.72, 7.6, 34.69], [-1.44, 2.16, 34.32], [-3.44, 9.68, 34.13], [2.32, 3.95, 34.03], [-0.07, 4.33, 33.81], [6.08, 5.7, 33.71], [-6.92, 6.45, 33.29], [-4.51, 5.67, 33.22], [5.02, 7.65, 32.68], [-1.82, 3.48, 32.16], [0.61, 2.72, 32.13], [3.95, 3.47, 31.73], [1.92, 4.83, 31.58], [-0.47, 5.22, 31.42], [5.31, 5.61, 31.26], [-4.89, 6.97, 31.11], [-1.55, 1.59, 30.69], [0.87, 0.83, 30.65], [2.23, 2.8, 30.11], [3.59, 4.75, 29.55], [-2.17, 4.01, 29.47], [1.17, 4.73, 29.09], [7.32, 6.1, 29.01], [4.91, 6.51, 28.79], [-5.65, 6.9, 28.67], [0.52, 2.09, 28.47], [-4.31, 9.03, 28.05], [-1.9, 2.09, 28.02], [-0.58, 4.05, 27.45], [-7.34, 6.0, 27.05], [3.27, 5.4, 26.91], [6.53, 6.05, 26.56], [-3.46, 7.51, 26.22], [-5.94, 7.65, 26.13], [-0.25, 1.9, 26.1], [-2.3, 3.43, 25.75], [1.12, 3.99, 25.72], [3.5, 3.42, 25.62]], "largest_force_eV_per_A": 0.041}, "run_times": ["structure search with the learned potential PET-MAD and D3 (244 atoms): 1,682 s on 16 vCPUs (AMD EPYC).", "r²SCAN+rVV10 potentials and edges of a bulk crystal in our DFT code (16 atoms): 10 s on 16 vCPUs (AMD EPYC).", "HSE06 band edges of a bulk crystal in our DFT code (16 atoms): 15 s on 16 vCPUs (AMD EPYC).", "r²SCAN+rVV10 relaxation of a slab in our DFT code, 7 runs (100 to 244 atoms): 116 to 923 s each on 16 vCPUs (AMD EPYC, Intel Xeon).", "r²SCAN+rVV10 single point of a slab in our DFT code, 3 runs (244 atoms): 369 to 434 s each on 60 vCPUs (Intel Xeon).", "r²SCAN+rVV10 single point of a slab in our DFT code, 4 runs (100 to 144 atoms): 176 to 201 s each on 16 vCPUs (AMD EPYC)."]}